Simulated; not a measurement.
{"formula": "KSr(NH2)3", "space_group": "P2_1/c", "property": "orbital make-up of the electronic states", "method": {"name": "r²SCAN, with Löwdin's projections of the states", "program": "our DFT code", "known_error": "In our tests on 61 crystals, our DFT code and VASP agreed within 0.05 eV on a centre and 1 point on a share nine times in ten, but another choice of orbitals often changes a share by 10 to 60% of itself, and typically moves a centre by 0.1 eV, or by 0.3 for an early metal's d and 0.7 for a metal's p."}, "notes": ["Our DFT code projects the states on free atoms' orbitals, made orthogonal by Löwdin's method, and our own script averages over energy, so counts and shares are approximate.", "A shell's centre is the mean energy of the middle 80% of its filled states, over all its element's atoms, and its marks are the means around their 10% and 90% points. Its count includes its share of the bonds, so a formally empty shell has one too.", "What a shell has below the lowest energy that is counted, as in the 2s bands of N, O and F, is left out, so its count can be short.", "Energies are from the valence-band top, and states are counted down to −12 eV, or −17 for K 3p. A shell may have gaps between its marks, so its centre is a mean and needn't be a level. Weight in a distant band can pull a mark far out, and the centre too.", "The shares of the highest filled and the lowest empty state are means over any states that are degenerate with them. Those within 0.3 eV can differ, since a flatter band nearby can outweigh that state.", "The empty d shell of Sr is projected on for the shares, and not for the counts.", "The d shell of Sr is wide enough to take in part of the neighbours' states, so its weight in the filled states can be too high.", "The remaining notes are on the crystal's structure and ground state.", "The gap in r²SCAN is typically 20 to 30% too narrow, by our tests."], "caution": "Some of these results are doubtful; see the notes after them.", "structure": {"cell": {"a": 6.808, "b": 11.582, "c": 7.097, "beta": 109.45}, "sites": [["K", "4e", 0.2384, 0.0832, 0.111], ["Sr", "4e", 0.3575, 0.7388, 0.5892], ["N", "4e", 0.1057, 0.6518, 0.7574], ["N", "4e", 0.3114, 0.5823, 0.3154], ["N", "4e", 0.3623, 0.1749, 0.5449], ["H", "4e", 0.0685, 0.5843, 0.8317], ["H", "4e", 0.0256, 0.2019, 0.7768], ["H", "4e", 0.1562, 0.5851, 0.2322], ["H", "4e", 0.2138, 0.1682, 0.5478], ["H", "4e", 0.3479, 0.5002, 0.2863], ["H", "4e", 0.4064, 0.09, 0.5546]], "relaxed_in": "r²SCAN", "starting_structure": "a guess, made by putting other elements into another crystal's structure, and relaxing or resizing it with learned potentials"}, "values": {"filled_shells": {"K 3p": {"electrons_per_atom": 6.0, "centre_eV": -13.31, "lower_mark_eV": -13.4, "upper_mark_eV": -13.2}, "N 2p": {"electrons_per_atom": 4.5, "centre_eV": -2.59, "lower_mark_eV": -6.1, "upper_mark_eV": -0.4}, "H 1s": {"electrons_per_atom": 0.4, "centre_eV": -5.7, "lower_mark_eV": -6.3, "upper_mark_eV": -3.1}}, "shares_within_0.3_eV_of_the_valence_band_top_percent": {"N 2p": 94, "Sr 4d": 2, "the rest": 4}, "shares_within_0.3_eV_of_the_conduction_band_bottom_percent": {"H 1s": 12, "N 2p": 7, "Sr 4d": 4, "the rest": 77}, "shares_of_the_highest_filled_state_percent": {"N 2p": 96, "Sr 4d": 1, "the rest": 3}, "shares_of_the_lowest_empty_state_percent": {"H 1s": 11, "N 2p": 4, "Sr 4d": 4, "the rest": 81}}, "ground_state": {"method": "r²SCAN", "program": "our DFT code", "energy_above_hull_meV_per_atom": 0, "magnetic_order": "none"}, "notes_on_the_results": {"notes": ["The highest energy at which K 3p holds most of the states is −13.13 eV, and the next band begins 6.70 eV above that.", "The rest of the states lies in shells that aren't named, such as most elements' outer s, or in no orbital, as between the atoms. At the conduction-band bottom it is so large that the named shells are a poor description. Most metals' empty p shells aren't projected on, so their neighbours' counts and shares take in part of that weight."]}, "run_times": {"this_property": ["Our DFT code, r²SCAN single point with density of states, 2 runs (44 atoms, 48 k-points, 405-point k-mesh for the density of states): 99 s to 1.7 min each on 16 vCPUs (Intel Xeon).", "Of these, the runs added for the analysis of the shells (methods run: r²SCAN) used 26 vCPU-minutes.", "Of these, the runs added for the analysis of the band edges (methods run: r²SCAN) used 27 vCPU-minutes.", "A calculation may also rest on runs that weren't added for it."]}}